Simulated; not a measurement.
{"what": "One Ar atom of 50 eV hits a rearranged form of amorphous SiO₂ with F, at 30° from the normal, as an ion from a plasma would", "aimed_at": "point 2 of an evenly scattered sequence, travelling at 36° from the x axis", "series": "Other records change one of the energy, the projectile, the angle, the aim and the surface.", "method": "Born–Oppenheimer dynamics on r²SCAN forces from plane-wave PAW DFT in VASP, at a cutoff of 400 eV, with the PAW files O_GW_new, Si_GW, H_GW, F_GW_new and Ar_GW, the Γ point, Gaussian smearing of 0.08 eV and no dipole correction. Our script moved the atoms by velocity Verlet, with a varying time step. The slab was relaxed in r²SCAN, to forces of 0.12 eV/Å, and starts at rest, with no thermal or zero-point motion. The Ar arrives as a neutral atom with 50 eV far from the surface, and stands for an ion that has been neutralised on its way in. The atoms at the slab's back are on weak springs, with friction and a mass of at least 16 daltons, so that they take up the shock as a deep solid would. Atoms over 6.8 Å to the side of the first contact have a weaker friction, which takes up what would have spread sideways, unless the projectile has touched them or they're off their sites. Spin-polarised states are tried as atoms come loose. They're also tried every 70 steps while a bond is broken. If a trial's state is lower, and the atom or group that gains the moment is loose, that gets the difference back as motion, having been pulled back by too high a state. Otherwise the difference is lost. Whatever comes clear of the slab is taken out of the cell, and its energy is corrected for the rest of its way by calculating it and the slab apart. The run ends 60 fs after the last atom had 1 eV or was on its way out, or at a limit of time or steps. It goes on for up to 510 fs after the hardest collision while a halogen, or a projectile heavier than He, is driven in and most of the energy is potential, since it may then rebound. If a bond has changed, an atom other than H is over 2 Å from its place, or the slab has gained or lost an atom, it's then relaxed with its back held, which is a sudden quench.", "surface": "The slab was cut from a glass that the learned potential PET-MAD-S 1.6 quenched from the melt, and that r²SCAN+rVV10 relaxed to zero stress. Its lower part is held, and the cut bonds there are capped with H or OH. That potential chose which silanols to condense, and annealed the top, and r²SCAN+rVV10 then chose among several forms. F took the place of every silanol's OH, and one Si bears two. This is one patch of 1.5 nm² of one glass, whose sites differ from each other and from other patches'. It has strained small rings, and hollows about 5 Å deep. Its highest filled level lies at its back. All that, and any count in its name, describes the surface as it was first made. A further search with nothing added, on learned potentials and then in DFT, found a rearranged form, which is the start here. Its energy against the first, in eV a cell, is -1.61 in r²SCAN+rVV10, -1.81 in RPBE and -1.60 in rev-vdW-DF2. Back bonds broken: 3 Si–O. New ones: 3 Si–O. A real surface needn't have this form. For this impact it was repeated sideways, to 2 times the area. The cell is Si₅₈O₁₀₈F₁₂H₁₂, over 290 Å², and 10.7 Å thick. Here only 38 atoms count as its back, and the rest are free.", "known_errors": "This is one trajectory, and no yield or mean. The first collision changes smoothly with the aim and the energy, but what leaves and what damage stays can change wholly with a shift of a few tenths of an Å, as a real surface's vibrations would bring. The surface is undamaged, where one under a plasma is soon disordered. The electrons stay in their ground state, so an ion's neutralisation energy and any heating of the electrons are left out. Along the part of its path that lies no more than 1 Å outside the slab, Lindhard and Scharff's formula puts the projectile's loss to them at 4.2 eV (8% of its energy), which is only a rough guide for so slow an atom, and ignores the slab's gap, which should lessen it. The usual cells' sizes and frictions were tested with the learned potential NEP89 and a ZBL repulsion, on 780 impacts of Ar at 25 to 75 eV on 13 surfaces, against cells of about 800 to 1,500 atoms, which for the amorphous ones were wider but no deeper. The projectile's fate was the same in 97%, and the energy that it kept differed by a mean 0.4% of the impact's. Where either cell lost an atom off its top, both lost as many in about 70%. The counts of broken bonds differed by 28% of their mean. This sort of impact hasn't been checked against measurements.", "depths": "Depths count down from the host's top, which is the highest atom of its own elements in the slab at rest, outside any loose molecule, and are negative above that. Bonds are judged by distance.", "first_atoms_near_the_line_of_flight_in_r²SCAN": [{"atom": "F", "depth_Å": 0.0, "off_the_line_by_Å": 1.22, "bonded_to": "1 Si", "its_shortest_bond_Å": 1.57, "Bader_charge_e": -0.82}, {"atom": "O", "depth_Å": 3.13, "off_the_line_by_Å": 0.88, "bonded_to": "2 Si", "its_shortest_bond_Å": 1.61, "Bader_charge_e": -1.6}, {"atom": "Si", "depth_Å": 2.26, "off_the_line_by_Å": 1.98, "bonded_to": "3 O and 1 F", "its_shortest_bond_Å": 1.57, "Bader_charge_e": 3.24}, {"atom": "O", "depth_Å": 7.22, "off_the_line_by_Å": 1.59, "bonded_to": "2 Si", "its_shortest_bond_Å": 1.63, "Bader_charge_e": -1.62}], "outcome_in_r²SCAN": "The Ar is reflected, and keeps 4.41 eV (8.8% of its energy). Nothing else leaves within 323 fs. No bond is left broken or new.", "the_trajectory_in_r²SCAN": {"fs": 323, "steps": 186, "the_projectile's_greatest_depth_Å": 2.38, "its_closest_approaches_Å": {"F": 1.59, "O": 1.78, "Si": 1.65}, "what_came_clear": [{"what": "Ar", "through": "the top", "clear_after_fs": 199, "kinetic_energy_far_away_eV": 4.41, "degrees_from_the_normal": 11, "turned_by_degrees": 159, "cost_of_the_rest_of_its_way_when_taken_out_eV": 0.03}], "greatest_kinetic_energy_of_one_of_the_slab's_atoms_eV": {"O": {"in_the_trajectory": 5.84, "from_a_head-on_collision_of_two_free_atoms": 40.84}, "Si": {"in_the_trajectory": 6.44, "from_a_head-on_collision_of_two_free_atoms": 48.48}, "F": {"in_the_trajectory": 3.65, "from_a_head-on_collision_of_two_free_atoms": 43.68}}, "where_the_energy_is_at_the_end_eV": {"the_motion_of_all_that_left": 4.41, "the_motion_of_all_that_stayed": 13.32, "potential_energy": 13.86, "taken_up_by_friction": 19.33, "lost_by_the_total's_error": -0.94}, "some_steps": {"columns": ["fs", "the projectile's depth, Å", "its kinetic energy, eV", "its nearest atom, Å", "the slab's kinetic energy, eV", "the potential energy, eV"], "rows": [[0.8, -3.09, 50.0, "F 3.23", 0.0, -0.01], [5.0, -2.53, 49.89, "F 2.64", 0.0, 0.11], [9.2, -1.97, 48.8, "F 2.09", 0.02, 1.18], [13.5, -1.42, 43.7, "F 1.68", 0.62, 5.68], [18.2, -0.91, 37.77, "F 1.64", 3.97, 8.26], [23.0, -0.46, 38.62, "F 1.97", 5.79, 5.58], [27.7, -0.05, 39.74, "F 2.42", 7.58, 2.65], [32.4, 0.36, 39.84, "F 2.65", 5.57, 4.6], [49.6, 1.67, 19.79, "Si 1.65", 8.79, 21.47], [53.8, 1.84, 16.89, "Si 1.79", 13.85, 19.23], [90.7, 2.29, 12.66, "O 2.01", 14.31, 22.28], [127.4, 1.17, 4.67, "O 2.12", 17.97, 24.55], [199.0, -1.89, 4.44, "O 3.76", 17.33, 19.33], [240.5, null, null, null, 16.69, 16.41], [322.9, null, null, null, 13.33, 13.86]]}}, "the_hardest_collision": {"about": "The step with the greatest force on the projectile, before anything had left. Its potential energy counts from the slab at rest and the projectile far away, and is a single point in each method on r²SCAN's structures.", "fs": 49.6, "depth_Å": 1.67, "nearest_atom": "Si", "distance_Å": 1.65, "r²SCAN_force_eV_per_Å": 34.4, "the_projectile's_kinetic_energy_eV": 19.79, "potential_energy_eV": {"r²SCAN": 21.48, "r²SCAN+rVV10": 21.29, "PBEsol": 20.54, "RPBE": 22.31}, "the_methods'_spread": "1.77 eV, which is 4% of the impact's energy"}, "starting_structure": {"about": "36 atoms at and beneath the first contact, relaxed in r²SCAN. All places are in Cartesian Å, with x and y from the aim, and z from the host's top. The line of flight crosses x = y = 0 at z = 2.78.", "cell": [[11.864, 12.041, 0.0], [-12.232, 12.041, 0.0], [0.0, 0.0, 24.7]], "r²SCAN_gap_on_these_k-points_eV": 6.52, "atoms": ["F -3.59 3.65 0.84", "F 0.75 -0.30 0.00", "F 4.78 -1.72 -0.19", "F -0.64 5.30 -0.51", "O 2.37 -1.93 -1.17", "O -1.39 -4.40 -1.22", "O 4.14 4.32 -1.27", "Si 0.98 -1.10 -1.33", "F 4.29 1.75 -1.39", "Si 3.96 -2.04 -1.49", "O -0.31 -2.05 -1.55", "O -4.31 3.28 -1.64", "O 4.48 -3.49 -2.00", "Si 4.22 3.05 -2.26", "Si -1.16 -3.21 -2.29", "O 1.02 -0.03 -2.56", "O 4.37 -1.00 -2.65", "O -2.60 -2.65 -2.78", "O 2.85 2.94 -3.13", "O 0.71 4.56 -3.39", "O -4.44 1.48 -3.55", "O -0.32 -3.74 -3.60", "Si -3.91 -2.65 -3.73", "O -4.45 -1.12 -3.79", "O 1.68 -2.10 -3.90", "Si -0.71 4.97 -4.04", "Si 1.45 -0.50 -4.05", "Si 2.08 4.00 -4.07", "Si 4.25 -0.62 -4.21", "Si 1.11 -3.54 -4.33", "O 2.86 0.19 -4.44", "O -1.59 3.70 -4.56", "O 0.40 -0.30 -5.23", "O 1.55 3.39 -5.46", "O -1.72 0.75 -6.07", "Si -0.72 -0.48 -6.39"]}, "run_times": ["r²SCAN relaxation in VASP, 2 runs (190 atoms): 3,731 to 4,796 s each on 32 vCPUs (AMD EPYC, Intel Xeon).", "single points of a free atom or molecule in VASP, in several spin states (r²SCAN) (1 atoms): 32 s on 16 vCPUs (AMD EPYC).", "a leg of a r²SCAN trajectory in VASP, 5 runs (191 atoms): 1,607 to 7,398 s each on 32 vCPUs (AMD EPYC, Intel Xeon).", "single points in VASP (r²SCAN, r²SCAN+rVV10, PBEsol, RPBE), 2 runs (190 to 191 atoms): 1,034 to 1,447 s each on 32 vCPUs (AMD EPYC).", "single points of a free atom or molecule in VASP, in several spin states (r²SCAN, r²SCAN+rVV10, PBEsol, RPBE) (1 atoms): 54 s on 16 vCPUs (AMD EPYC).", "r²SCAN single point in VASP, with Bader's charges by critic2 (190 atoms): 680 s on 32 vCPUs (AMD EPYC)."]}